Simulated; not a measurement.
{"formula": "AuGeP", "space_group": "C2", "property": "elastic stiffness", "method": {"name": "r²SCAN, from the stresses under strains of about 1% with the atoms relaxed, at 0 K", "program": "dft", "known_error": "In our tests of r²SCAN on semiconductors and insulators without moments, the bulk modulus was typically 6% from the measured one (167 crystals), and the shear modulus 4%, mostly too high (57)."}, "notes": ["The constants are the independent ones, in Voigt's notation, with x along a and y in the plane of a and b.", "The first three moduli are a polycrystal's, as Hill's means of Reuss's and Voigt's bounds, and they give the sound speeds and the Debye temperature. The hydrostatic bulk modulus is a single crystal's, in the limit of zero pressure. The minimum conductivity is Cahill's estimate of what vibrations alone would carry in the same solid fully disordered, at high temperature, and isn't the crystal's.", "An elastically stable crystal can still have unstable vibrations.", "The values leave out spin–orbit coupling."], "caution": "Some of these results are doubtful; see the notes after them.", "values": {"bulk_modulus_GPa": 90.2, "shear_modulus_GPa": 47.6, "young_modulus_GPa": 121, "poisson_ratio": 0.28, "elastically_stable": true, "elastic_constants_GPa": {"C11": 101, "C12": 59.1, "C13": 79.2, "C22": 236, "C23": 70.5, "C33": 174, "C44": 73.5, "C55": 75.7, "C66": 29.2, "C15": -31.5, "C25": -1.9, "C35": -54.5, "C46": -13.2}, "density_g_per_cm3": 8.32, "hydrostatic_bulk_modulus_GPa": 77.2, "bulk_modulus_bounds_GPa": [77.2, 103], "shear_modulus_bounds_GPa": [39.3, 55.8], "universal_anisotropy_index": 2.4, "bulk_over_shear_modulus": 1.9, "young_moduli_along_x_y_z_GPa": [59.7, 187, 93.4], "linear_compressibilities_along_x_y_z_per_TPa": [8.53, 1.18, 3.23], "longitudinal_sound_speed_km_per_s": 4.3, "transverse_sound_speed_km_per_s": 2.39, "mean_sound_speed_km_per_s": 2.66, "debye_temperature_K": 292, "minimum_lattice_thermal_conductivity_W_per_m_K": 0.69}, "structure": {"cell": {"a": 7.347, "b": 6.091, "c": 6.162, "beta": 119.51}, "sites": [["Au", "4c", 0.2456, 0, 0.2577], ["Ge", "4c", 0.1901, 0.381, 0.0845], ["P", "4c", 0.1723, 0.1295, 0.579]], "relaxed_in": "r²SCAN", "starting_structure": "a guess, made by putting other elements into another crystal's structure, and relaxing or resizing it with learned potentials"}, "ground_state": {"method": "r²SCAN", "program": "dft", "energy_above_hull_meV_per_atom": 35, "magnetic_order": "none"}, "notes_on_the_results": {"notes": ["The crystal is so anisotropic that its polycrystal's shear modulus, and what follows from that, is only a rough guide.", "The remaining notes are on the crystal's structure and ground state.", "The crystal lies 35 meV per atom above another structure of this formula, one from our own calculations in space group Cc.", "In r²SCAN, a gap as narrow as this crystal's is often half the real one, or less."]}, "run_times": {"this_property": ["r²SCAN relaxation in a fixed cell for the elastic constants, 9 runs (6 atoms, 441 k-points): from 14 s (3 steps) to 29 s (5 steps) on 16 vCPUs (AMD EPYC), summing to 3.1 min."]}}